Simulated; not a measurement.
{"property": "nucleation of a metal on a surface: a small cluster, flat against heaped", "metal": "Sn", "atoms": 3, "substrate": "Ag(111)", "series": ["Sn clusters on Ag(111), by the number of atoms", "Clusters of 3 atoms on Ag(111), by the metal", "Clusters of 3 Sn atoms, by the substrate"], "slab": "The slab was cut from the bulk crystal, and its lowest 32 atoms are held. Its cell has 64 atoms.", "method": "Plane-wave PAW DFT, with a dipole correction, a 3×3 k-mesh and 0.15 eV of Gaussian smearing, from which the energies are extrapolated to none. r²SCAN+rVV10 (cutoff 450 eV) chose the structures. RPBE (420 eV) and PBEsol (420 eV) relaxed those again wherever they give a value, with no wider search. Each of these has its own lattice constant. In the DFT code each final energy had a search for lower electronic states with collinear spins, which doesn't try every magnetic order. There is no spin–orbit, zero-point or thermal term, and no vibrations were calculated. The free atom is in each method's lowest state, which needn't be the real atom's.", "search": "The learned potentials PET-MAD-S v1.6.0 and PET-OMat-S v1.0.0 (with D3) relaxed 200 random, grown and altered starts, and any that split or came within 4.3 Å of its periodic image was dropped. r²SCAN+rVV10 at 450 eV on a 2×2 k-mesh shifted off Γ began to relax 10 of their low structures, and went on with 6, of which 4 had the full settings. A potential also chose some of the relaxations' steps, but every structure here ends on DFT's own forces (at most 0.06 eV/Å, or 0.08 in the other relaxed methods).", "definitions": "A cluster is heaped if an atom sits on top of others, or stands over 1.2 Å above one and clearly further from the slab, so an upright one counts. Any other is called flat, and can be tilted, puckered or even three-dimensional. Either may be a saddle. One under which a bond of the slab has parted counts apart, as reacted. Reactions, alloying and defects weren't searched for. But for their difference, the energies are of the lower of flat and heaped, and a positive binding is a gain.", "known_errors": "This method missed our own marks against measurements. In r²SCAN+rVV10, dimers' binding on metals had a median error of 47% (0.09 eV; always guessing the measured median gives 34%), too strong in 6 of 14, with the right sign in 10 of 11 changes over 0.1 eV. Lone atoms' binding, nearly all on metals, had a median error of 26% (0.53 eV; always guessing the measured median gives 15%), too strong in 21 of 26, with the right sign in 48 of 62 changes over 0.1 eV. Whether the flat cluster of six is the lower gave the observed wetting in 50 of 59 pairs, and wrongly said 'wets' in 9 and 'does not wet' in 0, while guessing that metals alone are wetted gets 50. No nitride, silica or passivated face was among these. A search of twice the effort from another seed, on 25 random pairs of this sort, ended over 0.1 eV lower for 8 of 129 structures and as much higher for 1 (by at most 1.2 eV, or 11% of that one's binding against free atoms). It found 6 forms that the first hadn't, and missed 3. With a denser mesh (and a metal one layer thicker) or a wider sheet, the binding per atom of 12 clusters of four against free atoms moved by at most 0.09 eV (2%). Heaped less flat moved by at most 0.11 eV (10% of its mean size), but for one case whose new search missed the lowest heap, by 2.0 eV.", "doubts": ["Some of these results are doubtful; see the notes after them."], "energies_eV": {"heaped less flat, for the whole cluster (positive if flat is lower)": {"r²SCAN+rVV10": 1.23, "RPBE": 0.88, "PBEsol": 1.19}, "binding per atom, against lone adatoms": {"r²SCAN+rVV10": 0.57, "RPBE": 0.53, "PBEsol": 0.51}, "binding of the last atom, against a lone adatom": {"r²SCAN+rVV10": 0.96, "RPBE": 0.89, "PBEsol": 0.86}, "binding per atom, against free atoms": {"r²SCAN+rVV10": 3.53, "RPBE": 2.78, "PBEsol": 3.7}}, "agreement_on_the_sign": {"heaped less flat, for the whole cluster (positive if flat is lower)": "all 3 methods agree", "binding per atom, against lone adatoms": "all 3 methods agree"}, "structures_in_r²SCAN+rVV10": {"surface_cell_ang": [[11.53, 0.0], [5.77, 9.99]], "flat": {"shape": "planar", "raised_atoms": 0, "distances_between_neighbours_ang": [3.03, 3.03, 3.03], "each_atom's_nearest_in_the_slab_ang": ["Ag 2.81, Ag 2.88, Ag 2.89", "Ag 2.81, Ag 2.88, Ag 2.88", "Ag 2.81, Ag 2.88, Ag 2.89"], "heights_over_the_clean_slab's_highest_atom_but_H_ang": [2.31, 2.31, 2.31], "largest_move_of_a_slab_atom_but_H_ang": 0.06, "bader_charge_e": 0.47, "atoms'_Hirshfeld_moments_muB": [0.0, 0.0, 0.0], "moment_of_the_cell_muB": 0.0, "work_function_eV": 4.56, "binding_within_the_cluster_lifted_off_and_frozen_eV": 5.4, "binding_of_that_frozen_cluster_to_the_slab_eV": 5.2, "distance_to_its_periodic_image_ang": 8.5, "atoms_from_its_middle_ang": ["Sn -1.51 -0.87 0.00", "Sn 1.51 -0.87 0.00", "Sn 0.00 1.75 0.00"], "nearest_slab_atoms_ang": ["Ag -2.93 -1.69 -2.29", "Ag 0.00 3.39 -2.29", "Ag 2.93 -1.69 -2.29", "Ag 0.00 -1.72 -2.30", "Ag -1.49 0.86 -2.31", "Ag 1.49 0.86 -2.31"]}, "heaped": {"shape": "planar", "raised_atoms": 1, "distances_between_neighbours_ang": [2.8, 2.8, 3.1], "each_atom's_nearest_in_the_slab_ang": ["Ag 4.71", "Ag 2.75, Ag 2.82, Ag 2.86", "Ag 2.76, Ag 2.82, Ag 2.86"], "heights_over_the_clean_slab's_highest_atom_but_H_ang": [4.54, 2.24, 2.24], "largest_move_of_a_slab_atom_but_H_ang": 0.07, "bader_charge_e": 0.3, "atoms'_Hirshfeld_moments_muB": [0.0, 0.0, 0.0], "moment_of_the_cell_muB": 0.0, "work_function_eV": 4.3, "binding_within_the_cluster_lifted_off_and_frozen_eV": 5.53, "binding_of_that_frozen_cluster_to_the_slab_eV": 3.84, "distance_to_its_periodic_image_ang": 8.4, "atoms_from_its_middle_ang": ["Sn 0.24 -0.14 1.53", "Sn 0.66 1.41 -0.77", "Sn -0.89 -1.28 -0.77"], "nearest_slab_atoms_ang": ["Ag 0.63 3.03 -3.00", "Ag -2.31 -2.06 -3.00", "Ag 0.66 -2.04 -2.99", "Ag 2.10 0.45 -2.99", "Ag -0.88 0.51 -3.00"]}}, "lone_adatom": {"binding_against_the_free_atom_eV": {"r²SCAN+rVV10": 2.96, "RPBE": 2.24, "PBEsol": 3.19}, "in_r²SCAN+rVV10": {"each_atom's_nearest_in_the_slab_ang": ["Ag 2.74, Ag 2.74, Ag 2.74"], "heights_over_the_clean_slab's_highest_atom_but_H_ang": [2.12], "largest_move_of_a_slab_atom_but_H_ang": 0.07, "bader_charge_e": 0.33, "atoms'_Hirshfeld_moments_muB": [0.0], "moment_of_the_cell_muB": 0.0, "work_function_eV": 4.49}}, "free_atom's_unpaired_electrons": {"r²SCAN+rVV10": 2.0, "RPBE": 2.0, "PBEsol": 2.0}, "clean_slab_in_r²SCAN+rVV10": {"work_function_eV": 4.53}, "other_runs": "Those of the lone adatom, the clean slab and the other references are in this pair's record of two atoms, and each smaller cluster's in its own.", "notes_on_the_results": {"doubts": ["The program questioned the state or energy of the free atom in PBEsol (fractionally_occupied_shell)."]}, "run_times": ["search for a cluster's structures on the learned potential PET-MAD-S v1.6.0 (67 atoms): 322 s on 8 vCPUs (AMD EPYC).", "search for a cluster's structures on the learned potential PET-OMat-S v1.0.0 (67 atoms): 193 s on 8 vCPUs (AMD EPYC).", "r²SCAN+rVV10 points of a first look at a cluster (first steps chosen on PET-MAD-S v1.6.0, corrected to them), in the DFT code, 6 runs (67 atoms): 16 to 21 s each on one H100.", "r²SCAN+rVV10 points of a first look at a cluster (first steps chosen on PET-OMat-S v1.0.0, corrected to them), in the DFT code, 4 runs (67 atoms): 15 to 28 s each on one H100.", "r²SCAN+rVV10 points that relax a cluster, with the search for lower states (first steps chosen on PET-OMat-S v1.0.0, corrected to them), in the DFT code, 2 runs (67 atoms): 33 to 58 s each on one H100.", "r²SCAN+rVV10 points that relax a cluster, with the search for lower states (first steps chosen on PET-MAD-S v1.6.0, corrected to them), in the DFT code, 2 runs (67 atoms): 37 s each on one H100.", "RPBE points that relax a cluster, with the search for lower states (first steps chosen on PET-OMat-S v1.0.0, corrected to them), in the DFT code (67 atoms): 36 s on one H100.", "PBEsol points that relax a cluster, with the search for lower states (first steps chosen on PET-OMat-S v1.0.0, corrected to them), in the DFT code (67 atoms): 27 s on one H100.", "r²SCAN+rVV10 single points of a cluster lifted off its slab, with the search for lower states, in the DFT code, 2 runs (3 atoms): 9 to 10 s each on one H100.", "RPBE points that relax a cluster, with the search for lower states (first steps chosen on PET-MAD-S v1.6.0, corrected to them), in the DFT code (67 atoms): 42 s on one H100.", "PBEsol points that relax a cluster, with the search for lower states (first steps chosen on PET-MAD-S v1.6.0, corrected to them), in the DFT code (67 atoms): 53 s on one H100."]}